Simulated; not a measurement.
{"formula": "FrGaP", "space_group": "Immm", "property": "orbital make-up of the electronic states", "method": {"name": "r²SCAN+rVV10, with Löwdin's projections of the states", "program": "our DFT code", "known_error": "In our tests on 61 crystals, our DFT code and VASP agreed within 0.05 eV on a centre and 1 point on a share nine times in ten, but another choice of orbitals often changes a share by 10 to 60% of itself, and typically moves a centre by 0.1 eV, or by 0.3 for an early metal's d and 0.7 for a metal's p."}, "notes": ["Our DFT code projects the states on free atoms' orbitals, made orthogonal by Löwdin's method, and our own script averages over energy, so counts and shares are approximate.", "A shell's centre is the mean energy of the middle 80% of its filled states, over all its element's atoms, and its marks are the means around their 10% and 90% points. Its count includes its share of the bonds, so a formally empty shell has one too.", "Energies are from the Fermi level, and states are counted down to −17 eV. A shell may have gaps between its marks, so its centre is a mean and needn't be a level. Weight in a distant band can pull a mark far out, and the centre too.", "Densities of states are of both spins, and are converged to about 5%, except beside narrow peaks and in dips. Those at the Fermi level are averaged over about 0.1 eV, so beside a steep edge they take in its tail.", "The empty d shell of Fr isn't projected on, though those of Ca, Sr and Ba are. So the other atoms' figures take in part of that weight, and can read up to about a fifth higher than they would beside one of those three.", "The rest of the states lies in shells that aren't named, such as most elements' outer s, or in no orbital, as between the atoms. Most metals' empty p shells aren't projected on, so their neighbours' counts and shares take in part of that weight.", "The values leave out spin–orbit coupling.", "The remaining notes are on the crystal's structure and ground state.", "Nearly all the compounds of Fr from which the hull is built are copies of like elements' compounds, so a missing competing phase is likelier than usual."], "values": {"filled_shells": {"Ga 4s": {"electrons_per_atom": 1.1, "centre_eV": -6.96, "lower_mark_eV": -11.0, "upper_mark_eV": -3.3}, "Ga 4p": {"electrons_per_atom": 2.0, "centre_eV": null, "lower_mark_eV": null, "upper_mark_eV": -1.1}, "P 3p": {"electrons_per_atom": 4.1, "centre_eV": -2.19, "lower_mark_eV": -5.7, "upper_mark_eV": -0.9}}, "states_at_the_fermi_level_per_eV_per_atom": 0.26, "mean_states_per_eV_per_atom_in_ranges_from_the_fermi_level": {"−1.5 to 0 eV": 0.33, "−0.3 to 0 eV": 0.21, "0 to 0.3 eV": 0.2, "0 to 1.5 eV": 0.2}, "shares_at_the_fermi_level_percent": {"Ga 4p": 54, "P 3p": 36, "Ga 4s": 1, "the rest": 8}, "states_at_the_fermi_level_per_eV_per_atom_of_its_element": {"Ga 4s": 0.012, "Ga 4p": 0.42, "P 3p": 0.29}}, "structure": {"cell": {"a": 3.856, "b": 9.651, "c": 10.775}, "sites": [["Fr", "4i", 0, 0, 0.1963], ["Ga", "4g", 0, 0.3716, 0], ["P", "4h", 0, 0.2586, 0.5]], "relaxed_in": "r²SCAN+rVV10", "starting_structure": "a guess, made by putting other elements into another crystal's structure, with its cell estimated from like compounds, by learned potentials and a fit to DFT's volumes"}, "ground_state": {"method": "r²SCAN+rVV10", "program": "our DFT code", "energy_above_hull_meV_per_atom": 36, "magnetic_order": "none"}, "notes_on_the_results": {"notes": ["Part of Ga 4p lies far down, among the s bands, which pull its lower mark down to −10.3 eV, and can pull its centre too, which comes out at −3.95 eV, so neither is given as a value.", "Within 1.5 eV of the Fermi level the density of states, per eV and atom and averaged over about 0.1 eV, is highest (0.65) at the lower end of that range. Within 1.5 eV of the Fermi level it is lowest (0.12) at +0.70 eV."]}, "run_times": {"this_property": ["Our DFT code, r²SCAN+rVV10 single point with density of states (6 atoms, 10×10×10 k-mesh, 18×18×18 k-mesh for the density of states): 71 s on 16 vCPUs (Intel Xeon)."]}}